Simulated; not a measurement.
{"property": "nucleation of a metal on a surface: a small cluster", "metal": "Co", "atoms": 3, "substrate": "4H-SiC(0001), with one H on each top Si atom", "series": ["Co clusters on 4H-SiC(0001), with one H on each top Si atom, by the number of atoms", "Clusters of 3 atoms on 4H-SiC(0001), with one H on each top Si atom, by the metal", "Clusters of 3 Co atoms, by the substrate"], "slab": "The slab was cut from the bulk crystal, with 4 bilayers and an H-capped back. The lowest bilayer and its H are held. Its cell has 120 atoms. It ends on a hexagonally stacked bilayer, which is one of this polytype's two sorts of terrace.", "method": "Plane-wave PAW DFT, with a dipole correction, a 2×2 k-mesh and 0.03 eV of Gaussian smearing, from which the energies are extrapolated to none. r²SCAN+rVV10 (cutoff 510 eV) chose the structures. PBEsol (510 eV) and rev-vdW-DF2 (510 eV) relaxed those again wherever they give a value, with no wider search. All are on r²SCAN+rVV10's lattice. In the DFT code each final energy had a search for lower electronic states with collinear spins, which doesn't try every magnetic order. There is no spin–orbit, zero-point or thermal term, and no vibrations were calculated. The free atom is in each method's lowest state, which needn't be the real atom's.", "search": "The learned potentials PET-MAD-S v1.6.0 and PET-OMat-S v1.0.0 (with D3) and a third one relaxed 530 random, grown and altered starts, and any that split or came within 4.3 Å of its periodic image was dropped. r²SCAN+rVV10 at 450 eV on a 1×1 k-mesh shifted off Γ began to relax 9 of their low structures, and went on with 2, of which 2 had the full settings. A potential also chose some of the relaxations' steps, but every structure here ends on DFT's own forces (at most 0.06 eV/Å, or 0.08 in the other relaxed methods).", "definitions": "On the learned potentials most of this metal's clusters break bonds of this surface, so flat and heaped ones aren't compared. The energies are of the lowest structure that was met by relaxing clusters onto the surface, and include any reaction, so the binding against free atoms is only a lower bound. A positive binding is a gain.", "known_errors": "This method missed our own marks against measurements. In r²SCAN+rVV10, dimers' binding on metals had a median error of 47% (0.09 eV; always guessing the measured median gives 34%), too strong in 6 of 14, with the right sign in 10 of 11 changes over 0.1 eV. Lone atoms' binding, nearly all on metals, had a median error of 26% (0.53 eV; always guessing the measured median gives 15%), too strong in 21 of 26, with the right sign in 48 of 62 changes over 0.1 eV. Whether the flat cluster of six is the lower gave the observed wetting in 50 of 59 pairs, and wrongly said 'wets' in 9 and 'does not wet' in 0, while guessing that metals alone are wetted gets 50. No nitride, silica or passivated face was among these. A search of twice the effort from another seed, on 5 random pairs of this sort, ended over 0.1 eV lower for 3 of 10 structures and as much higher for 1 (by at most 0.6 eV, or 4% of that one's binding against free atoms).", "doubts": ["Some of these results are doubtful; see the notes after them."], "energies_eV": {"binding per atom, against lone adatoms": {"r²SCAN+rVV10": 0.62, "PBEsol": 0.6, "rev-vdW-DF2": 0.66}, "energy per atom over the bulk metal": {"r²SCAN+rVV10": 1.91, "PBEsol": 1.56, "rev-vdW-DF2": 1.86}, "binding per atom, against free atoms": {"r²SCAN+rVV10": 2.99, "PBEsol": 4.26, "rev-vdW-DF2": 3.31}}, "agreement_on_the_sign": {"binding per atom, against lone adatoms": "all 3 methods agree"}, "structures_in_r²SCAN+rVV10": {"surface_cell_ang": [[10.65, 0.0], [-5.33, 9.22]], "lowest": {"shape": "planar", "distances_between_neighbours_ang": [2.57, 2.57, 2.57], "each_atom's_nearest_in_the_slab_ang": ["H 1.74, H 1.74, H 1.80, C 2.14, Si 2.18, Si 2.34, Si 2.34", "H 1.74, H 1.74, H 1.80, C 2.14, Si 2.18, Si 2.34, Si 2.34", "H 1.74, H 1.74, H 1.80, C 2.14, Si 2.18, Si 2.34, Si 2.34"], "heights_over_the_clean_slab's_highest_atom_but_H_ang": [1.37, 1.37, 1.37], "slab_bonds_parted": {"H–Si": 1}, "largest_move_of_a_slab_atom_but_H_ang": 0.23, "bader_charge_e": 0.33, "atoms'_Hirshfeld_moments_muB": [1.0, 1.0, 1.1], "moment_of_the_cell_muB": 3.0, "highest_filled_and_lowest_empty_level_on_the_mesh_from_the_vacuum_eV": [-4.65, -3.66], "binding_within_the_cluster_lifted_off_and_frozen_eV": 3.97, "binding_of_that_frozen_cluster_to_the_slab_eV": 4.99, "distance_to_its_periodic_image_ang": 8.5, "atoms_from_its_middle_ang": ["Co -0.74 -1.28 0.00", "Co -0.74 1.28 0.00", "Co 1.48 0.00 0.00"], "nearest_slab_atoms_ang": ["H -2.45 -1.55 0.22", "H -2.45 1.55 0.22", "H -0.12 -2.89 0.22", "H 2.56 1.35 0.22", "H 2.56 -1.35 0.22", "H -0.11 2.89 0.22", "H 0.00 0.00 1.02", "C -0.90 -1.57 -2.11", "C -0.90 1.57 -2.11", "C 1.81 0.00 -2.11", "Si 0.00 0.00 -1.60", "Si -2.63 -1.52 -1.37", "Si -2.63 1.52 -1.37", "Si 0.00 -3.03 -1.37", "Si 2.63 -1.52 -1.37", "Si 2.63 1.52 -1.37", "Si 0.00 3.03 -1.37"]}}, "lone_adatom": {"binding_against_the_free_atom_eV": {"r²SCAN+rVV10": 2.37, "PBEsol": 3.66, "rev-vdW-DF2": 2.66}, "in_r²SCAN+rVV10": {"each_atom's_nearest_in_the_slab_ang": ["H 1.65, H 1.65, H 1.65, C 2.09, Si 2.24, Si 2.24, Si 2.24"], "heights_over_the_clean_slab's_highest_atom_but_H_ang": [1.37], "largest_move_of_a_slab_atom_but_H_ang": 0.1, "bader_charge_e": 0.09, "atoms'_Hirshfeld_moments_muB": [1.0], "moment_of_the_cell_muB": 1.0, "highest_filled_and_lowest_empty_level_on_the_mesh_from_the_vacuum_eV": [-4.74, -3.27]}}, "free_atom's_unpaired_electrons": {"r²SCAN+rVV10": 3.0, "PBEsol": 3.0, "rev-vdW-DF2": 3.0, "HSE06+D3(BJ)": 3.0}, "bulk_metal_cohesive_energy_eV": {"r²SCAN+rVV10": 4.89, "PBEsol": 5.82, "rev-vdW-DF2": 5.17}, "fcc_Co_over_the_hcp_that_is_the_reference_eV": {"r²SCAN+rVV10": -0.04, "PBEsol": 0.02, "rev-vdW-DF2": 0.02}, "clean_slab_in_r²SCAN+rVV10": {"band_edges_from_the_vacuum_on_a_3x3_mesh_through_Gamma_eV": [-6.13, -3.29]}, "other_runs": "Those of the lone adatom, the clean slab and the other references are in this pair's record of two atoms, and each smaller cluster's in its own.", "notes_on_the_results": {"doubts": ["On the learned potentials, bonds of the slab parted under 100% of the clusters of four that were let down on it. Such structures are many, so a lower one may well have been missed, for the lone adatom too."]}, "run_times": ["relaxations with a learned potential, and not DFT, 2 runs (123 atoms): 11 to 23 s each on one shared H100.", "search for a cluster's structures on the learned potential PET-MAD-S v1.6.0 (123 atoms): 1,568 s on 8 vCPUs (AMD EPYC).", "search for a cluster's structures on the learned potential PET-OMat-S v1.0.0 (123 atoms): 1,048 s on 8 vCPUs (AMD EPYC).", "r²SCAN+rVV10 points of a first look at a cluster, in the DFT code, 6 runs (123 atoms): 59 to 178 s each on 8 vCPUs (AMD EPYC, AMD EPYC 9755, Intel Xeon).", "r²SCAN+rVV10 points of a first look at a cluster (first steps chosen on PET-MAD-S v1.6.0, corrected to them), in the DFT code, 2 runs (123 atoms): 121 to 173 s each on 8 vCPUs (Intel Xeon).", "r²SCAN+rVV10 points of a first look at a cluster (first steps chosen on PET-OMat-S v1.0.0, corrected to them), in the DFT code (123 atoms): 88 s on 8 vCPUs (AMD EPYC).", "r²SCAN+rVV10 points that relax a cluster (first steps chosen on PET-OMat-S v1.0.0, corrected to them), in the DFT code (123 atoms): 47 s on 8 vCPUs (AMD EPYC).", "r²SCAN+rVV10 points that relax a cluster (first steps chosen on PET-MAD-S v1.6.0, corrected to them), in the DFT code (123 atoms): 100 s on 8 vCPUs (Intel Xeon).", "r²SCAN+rVV10 points that relax a cluster, with the search for lower states (first steps chosen on PET-OMat-S v1.0.0, corrected to them), in the DFT code (123 atoms): 894 s on 16 vCPUs (Intel Xeon).", "r²SCAN+rVV10 points that relax a cluster, with the search for lower states (first steps chosen on PET-MAD-S v1.6.0, corrected to them), in the DFT code (123 atoms): 419 s on 16 vCPUs (AMD EPYC).", "PBEsol points that relax a cluster, with the search for lower states (first steps chosen on PET-MAD-S v1.6.0, corrected to them), in the DFT code (123 atoms): 659 s on 16 vCPUs (Intel Xeon).", "rev-vdW-DF2 points that relax a cluster, with the search for lower states (first steps chosen on PET-MAD-S v1.6.0, corrected to them), in the DFT code (123 atoms): 243 s on 16 vCPUs (AMD EPYC).", "r²SCAN+rVV10 single points of a cluster lifted off its slab, with the search for lower states, in the DFT code (3 atoms): 890 s on 8 vCPUs (AMD EPYC 9755)."]}